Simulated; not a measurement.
{"material": "Pm-3m TbHg(110) on Pnma GdGaO₃(100)", "family": "metals on semiconductors and insulators", "design": {"substrate": "GdGaO3", "film": "TbHg", "fit": 1}, "method": "One abrupt interface between two stoichiometric slabs in vacuum, at 0 K, with the film strained to the substrate. Indices are on the axes of each space group's standard setting. Each crystal was relaxed beforehand in r²SCAN+rVV10 in VASP. The learned potential PET-MAD ranked its faces and endings, and with D3 chose the arrangement, and but for magnetic metals and some other magnets set the film's thinning and inner displacements and each slab's far face, which DFT holds as they are. r²SCAN+rVV10 in our DFT code (PAW, 480 eV, dipole correction) relaxed up to 6 Å on each side of the interface, and the same atoms of each slab alone, for up to three pairs of endings. The values are those of the pair with the highest work of separation less the cost of its two cuts, which is the potential's less what the bare slabs gain in DFT. Band edges are those of the unstrained bulk crystals in HSE06, plus any spin–orbit shift from r²SCAN in VASP, lined up by the atoms' potentials in each slab's middle, and followed to the interface along any field there.", "check_against_measurements": {"summary": "The barriers were compared with published measurements on 249 pairs, whatever face was measured and with a pair's two barriers related by its measured gap, and were 0.45 eV off for electrons and 0.53 for holes (root mean square), with the largest misses on wide gaps. Their differences between two substrates under one metal beat predicting none, though for electrons only narrowly without the gaps of over 5 eV, but those between two metals on one substrate didn't: they were 0.44 eV off against 0.38, though 70% of those measured at 0.2 eV or more had the right sign. The works were compared with those of 62 pairs, mostly from liquid drops on ceramics or glass and then raised by 28% (the median by which the solid metals' calculated surface energies exceed their liquids' measured surface tensions), and were 0.76 J/m² too high on average, most of all on nitrides, SiC and diamond, and their differences were worse than predicting none (1.04 against 0.54 J/m²). The dipole is unchecked. Where two metals' barriers were calculated to differ by 0.65 eV or more, the measured difference was typically a third of that, so a ranking of metals is the calculation's, and may not hold in real contacts. The 25 electron barriers that were calculated at 0.6 eV or less, with 1.5 eV or more for holes, were 0.5 eV too low on average. About a fifth of the library was added after this comparison: most of its magnets, ordered alloys and semimetals, every crystal of over 24 atoms, and those with Pr, Nd or a noble gas. Eleven electron barriers with those metals, seven of them Cr's, were then 0.77 eV off, or 0.43 without Cr on BN, which was 2.2 eV too low. Three more were stopped unfinished.", "properties": {"electron barrier": {"bar": "missed, with an error in a change of substrate of 0.63 eV, against a bar of 0.40 and 1.31 for predicting no change", "least_change_taken_as_resolved": "0.65 eV"}, "hole barrier": {"bar": "missed, with an error in a change of substrate of 0.80 eV, against a bar of 0.40 and 1.71 for predicting no change", "least_change_taken_as_resolved": "0.8 eV"}}, "failed": {"a barrier's change between two metals on one substrate": "an error of 0.44 eV, against a bar of 0.40 and 0.38 for predicting no change", "work of separation": "an error in a change of 1.04 J/m², against a bar of 0.45 and 0.54 for predicting no change"}}, "known_limit": "Against measurements of liquid metals on crystals with a gap, this method's works of separation did worse than predicting no change. They are those of ideal, clean faces, and can be many times the measured ones, above all on diamond, SiC and nitrides. Where our DFT code holds a lanthanide's 4f shell in the core, it uses pslibrary's PAW files with an added f projector. That projector was set by agreement with VASP, so a repeat in VASP isn't wholly independent.", "warnings": ["The 4f electrons of Gd and Tb are held in the core, as for a trivalent atom, by pslibrary's PAW files with an added f projector that was set by agreement with VASP.", "Nothing tests how far the two crystals would react in time, or whether this interface could be grown. Other faces, endings or oxygen contents can give very different values."], "substrate": {"formula": "GdGaO3", "space_group": "Pnma", "lattice_lengths_A": [5.528, 7.578, 5.285], "face": "(100)", "cells_in_the_ending": 1, "outer_planes_before_relaxing": "O₂, GdO at 0.8 Å, Ga₂O at 1.2 Å, Gd at 1.5 Å", "on_the_relaxed_bare_face": "each element's outermost atom lies at a depth of 0.0 Å for O, 0.6 Å for Gd and 1.0 Å for Ga", "hse06_gap_eV": 5.82, "r2scan_rvv10_gap_without_spin_orbit_coupling_eV": 4.77, "spin_orbit_coupling_included": true, "bare_ionisation_energy_eV": 7.8, "bare_electron_affinity_eV": 1.98}, "film": {"formula": "TbHg", "space_group": "Pm-3m", "lattice_lengths_A": [3.695, 3.695, 3.695], "face": "(110)", "cells_in_the_ending": 1, "outer_planes_before_relaxing": "TbHg, TbHg at 2.6 Å", "on_the_relaxed_bare_face": "each element's outermost atom lies at a depth of 0.0 Å for Tb and 0.0 Å for Hg", "note": "The lattice lengths are the unstrained crystal's, and the bare levels the strained film's.", "bare_work_function_eV": 3.7}, "fit": "2 cells of TbHg(110) on 1 of GdGaO₃(100), with [1-10] along [001], in 40.1 Å² and 90 atoms; the film is strained by +2.6% and +1.1% in the plane and −1.5% along its normal", "values": {"electron_barrier_eV": 1.22, "hole_barrier_eV": 4.61, "work_of_separation_J_per_m2": 2.04, "shortest_distance_across_A": 2.16, "interface_dipole_eV": 0.5}, "standard_errors": {}, "definitions": {"electron_barrier_eV": "The substrate's conduction edge less the Fermi level.", "hole_barrier_eV": "The Fermi level less the substrate's valence edge.", "work_of_separation_J_per_m2": "The energy to part the interface into two relaxed slabs, with the film still strained.", "shortest_distance_across_A": "The shortest distance between an atom of the substrate and one of the film.", "interface_dipole_eV": "How far joining raises the film's levels against the substrate's, from where a common vacuum level puts them."}, "search": ["the learned potential PET-MAD, with D3's dispersion, relaxed 32 placings, and has a work of separation of 2.05 J/m² for this one", "GdGaO₃ ends, before relaxing and in one cell of its face, in O₂, GdO at 0.8 Å, Ga₂O at 1.2 Å, Gd at 1.5 Å", "TbHg ends, before relaxing and in one cell of its face, in TbHg, TbHg at 2.6 Å", "the potential has no spin, and was given Y in place of Gd and Y in place of Tb"], "other_endings": [], "bonding": "shortest distance across 2.16 Å (Tb–O, the film's atom first); contacts within 1.17 times their covalent radii and 0.7 Å of both atoms' shortest: Tb–O 5.0 per nm² at 2.16 Å, Hg–Gd 2.5 per nm² at 3.21 Å", "structure": {"cell_A": [[5.285, 0.0, 0.0], [0.0, 7.578, 0.0], [0.0, 0.0, 44.8]], "symbols": "O O Gd O Ga Ga O Gd O O O O Gd O Ga Ga O Gd O O O O Gd O Ga Ga O Gd O O O O Gd O Ga Ga O Gd O O O O Gd O Ga Ga O Gd O O O O Gd O Ga Ga O Gd O O O O Gd O Ga Ga O Gd O O Tb Hg Tb Hg Tb Hg Tb Hg Tb Hg Tb Hg Tb Hg Tb Hg Tb Hg Tb Hg", "substrate_atoms": 70, "positions_from_the_learned_potential_A": [[3.55, 3.64, 6.94], [3.55, 0.15, 6.94], [2.8, 5.69, 7.57], [0.56, 1.9, 7.55], [5.17, 0.13, 7.9], [5.17, 3.66, 7.9], [4.97, 5.68, 7.9], [2.69, 1.9, 8.03], [1.57, 4.18, 8.87], [1.57, 7.18, 8.87], [4.28, 3.39, 9.57], [4.28, 0.39, 9.57], [0.15, 5.68, 10.18], [2.08, 1.9, 10.34], [2.63, 0.02, 10.54], [2.63, 3.77, 10.54], [3.18, 5.68, 10.67], [5.2, 1.89, 10.95], [1.07, 4.2, 11.67], [1.07, 7.16, 11.67], [3.69, 3.4, 12.21], [3.69, 0.39, 12.21], [2.55, 5.68, 12.97], [0.53, 1.89, 13.15], [0.0, 0.0, 13.32], [0.0, 3.79, 13.32], [4.76, 5.68, 13.48], [2.73, 1.89, 13.66], [1.6, 4.18, 14.42], [1.6, 7.19, 14.42], [4.24, 3.4, 14.97], [4.24, 0.39, 14.97], [0.09, 5.68, 15.73], [2.12, 1.89, 15.91], [2.64, 0.0, 16.08], [2.64, 3.79, 16.08], [3.17, 5.68, 16.25], [5.2, 1.89, 16.43], [1.05, 4.18, 17.18], [1.05, 7.19, 17.18], [3.69, 3.4, 17.74], [3.69, 0.39, 17.74], [2.55, 5.68, 18.5], [0.53, 1.89, 18.68], [0.0, 0.0, 18.84], [0.0, 3.79, 18.84], [4.76, 5.68, 19.01], [2.73, 1.89, 19.19], [1.6, 4.18, 19.95], [1.6, 7.19, 19.95], [4.23, 3.39, 20.54], [4.24, 0.4, 20.54], [0.07, 5.68, 21.2], [2.1, 1.89, 21.48], [2.63, 7.56, 21.59], [2.63, 3.81, 21.59], [3.2, 5.69, 21.83], [5.18, 1.89, 21.94], [1.01, 4.21, 22.65], [1.01, 7.16, 22.65], [3.65, 3.42, 23.35], [3.65, 0.37, 23.36], [2.57, 5.69, 24.06], [0.41, 1.9, 24.17], [0.03, 7.48, 24.27], [0.03, 3.89, 24.27], [4.7, 5.68, 24.58], [2.57, 1.9, 24.62], [1.63, 4.01, 25.35], [1.63, 7.36, 25.35], [1.54, 0.01, 37.83], [4.17, 1.91, 37.86], [4.18, 0.01, 35.3], [1.54, 1.9, 35.32], [1.54, 0.01, 32.73], [4.18, 1.9, 32.73], [4.17, 0.03, 30.16], [1.55, 1.91, 30.14], [1.51, 0.01, 27.49], [4.02, 1.9, 27.5], [1.54, 3.8, 37.83], [4.17, 5.7, 37.86], [4.18, 3.8, 35.3], [1.54, 5.69, 35.32], [1.54, 3.79, 32.73], [4.18, 5.69, 32.73], [4.17, 3.76, 30.16], [1.51, 5.7, 30.14], [1.51, 3.78, 27.49], [4.14, 5.69, 27.79]], "relaxed_positions_A": [[3.55, 3.64, 6.94], [3.55, 0.15, 6.94], [2.8, 5.69, 7.57], [0.56, 1.9, 7.55], [5.17, 0.13, 7.9], [5.17, 3.66, 7.9], [4.97, 5.68, 7.9], [2.69, 1.9, 8.03], [1.57, 4.18, 8.87], [1.57, 7.18, 8.87], [4.28, 3.39, 9.57], [4.28, 0.39, 9.57], [0.15, 5.68, 10.18], [2.08, 1.9, 10.34], [2.63, 0.02, 10.54], [2.63, 3.77, 10.54], [3.18, 5.68, 10.67], [5.2, 1.89, 10.95], [1.07, 4.2, 11.67], [1.07, 7.16, 11.67], [3.69, 3.4, 12.21], [3.69, 0.39, 12.21], [2.55, 5.68, 12.97], [0.53, 1.89, 13.15], [0.0, 0.0, 13.32], [0.0, 3.79, 13.32], [4.76, 5.68, 13.48], [2.73, 1.89, 13.66], [1.6, 4.18, 14.42], [1.6, 7.19, 14.42], [4.24, 3.4, 14.97], [4.24, 0.39, 14.97], [0.09, 5.68, 15.73], [2.12, 1.89, 15.91], [2.64, 0.0, 16.08], [2.64, 3.79, 16.08], [3.17, 5.68, 16.25], [5.2, 1.89, 16.43], [1.05, 4.18, 17.18], [1.05, 7.19, 17.18], [3.69, 3.4, 17.74], [3.69, 0.39, 17.74], [2.55, 5.68, 18.5], [0.53, 1.89, 18.68], [0.0, 0.0, 18.84], [0.0, 3.79, 18.84], [4.76, 5.68, 19.01], [2.73, 1.89, 19.19], [1.6, 4.18, 19.95], [1.6, 7.19, 19.95], [4.24, 3.4, 20.5], [4.24, 0.39, 20.5], [0.08, 5.68, 21.26], [2.14, 1.89, 21.47], [2.65, 7.57, 21.6], [2.65, 3.8, 21.6], [3.16, 5.68, 21.78], [5.2, 1.89, 21.96], [1.05, 4.16, 22.67], [1.05, 7.21, 22.67], [3.7, 3.42, 23.3], [3.7, 0.37, 23.3], [2.59, 5.68, 24.07], [0.42, 1.89, 24.21], [0.05, 7.51, 24.32], [0.05, 3.86, 24.33], [4.78, 5.68, 24.46], [2.64, 1.9, 24.65], [1.67, 4.01, 25.36], [1.67, 7.36, 25.36], [1.47, 0.0, 37.8], [4.11, 1.91, 37.83], [4.12, 0.0, 35.27], [1.48, 1.9, 35.29], [1.48, 0.0, 32.7], [4.12, 1.9, 32.7], [4.13, 0.02, 30.13], [1.54, 1.9, 30.11], [1.48, -0.01, 27.51], [4.07, 1.9, 27.52], [1.47, 3.79, 37.8], [4.11, 5.69, 37.83], [4.12, 3.79, 35.27], [1.48, 5.69, 35.29], [1.48, 3.79, 32.7], [4.12, 5.69, 32.7], [4.13, 3.77, 30.13], [1.49, 5.69, 30.14], [1.48, 3.8, 27.51], [4.12, 5.69, 27.71]], "largest_force_eV_per_A": 0.051}, "run_times": ["structure search with the learned potential PET-MAD and D3 (90 atoms): 157 s on 16 vCPUs (AMD EPYC).", "r²SCAN+rVV10 potentials and edges of a bulk crystal in our DFT code (20 atoms): 6 s on 16 vCPUs (AMD EPYC).", "HSE06 band edges of a bulk crystal in our DFT code (20 atoms): 21 s on 60 vCPUs (AMD EPYC).", "r²SCAN+rVV10 relaxation of a slab in our DFT code, 2 runs (70 to 90 atoms): 301 to 844 s each on 16 vCPUs (Intel Xeon).", "r²SCAN+rVV10 single point of a slab in our DFT code, 2 runs (70 to 90 atoms): 330 to 668 s each on 16 vCPUs (Intel Xeon).", "r²SCAN+rVV10 relaxation of a slab in our DFT code (20 atoms): 43 s on 16 vCPUs (Intel Xeon).", "r²SCAN+rVV10 single point of a slab in our DFT code (20 atoms): 29 s on 16 vCPUs (Intel Xeon)."]}